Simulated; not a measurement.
{"formula": "Ba3HfRu2O9", "space_group": "P6_3/mmc", "property": "orbital make-up of the electronic states", "method": {"name": "r²SCAN, with Löwdin's projections of the states", "program": "our DFT code", "known_error": "In our tests on 61 crystals, our DFT code and VASP agreed within 0.05 eV on a centre and 1 point on a share nine times in ten, but another choice of orbitals often changes a share by 10 to 60% of itself, and typically moves a centre by 0.1 eV, or by 0.3 for an early metal's d and 0.7 for a metal's p."}, "notes": ["Our DFT code projects the states on free atoms' orbitals, made orthogonal by Löwdin's method, and our own script averages over energy, so counts and shares are approximate.", "A shell's centre is the mean energy of the middle 80% of its filled states, over all its element's atoms, and its marks are the means around their 10% and 90% points. Its count includes its share of the bonds, so a formally empty shell has one too.", "What a shell has below the lowest energy that is counted, as in the 2s bands of N, O and F, is left out, so its count can be short.", "Energies are from the Fermi level, and states are counted down to −12 eV, or −17 for Ba 5p. A shell may have gaps between its marks, so its centre is a mean and needn't be a level. Weight in a distant band can pull a mark far out, and the centre too.", "Densities of states are of both spins, and are converged to about 5%, except beside narrow peaks and in dips. Those at the Fermi level are averaged over about 0.1 eV, so beside a steep edge they take in its tail.", "The rest of the states lies in shells that aren't named, such as most elements' outer s, or in no orbital, as between the atoms. Most metals' empty p shells aren't projected on, so their neighbours' counts and shares take in part of that weight.", "The empty d shell of Ba is projected on for the shares, and not for the counts.", "The d shell of Ba is wide enough to take in part of the neighbours' states, so its weight at the Fermi level can be too high.", "These states are calculated without spin–orbit coupling, which would split Ba 5p and Hf 5d.", "The remaining notes are on the crystal's structure and ground state.", "Without a U, r²SCAN can turn an insulating oxide or halide with moments into a metal.", "The magnetic orders were compared without spin–orbit coupling, which is strong on Ru, and can change which is lowest.", "r²SCAN can give a metal moments that are too large, or that the real one lacks, and can choose the wrong order."], "values": {"filled_shells": {"Ba 5p": {"electrons_per_atom": 5.9, "centre_eV": -12.3, "lower_mark_eV": -12.6, "upper_mark_eV": -11.1}, "Hf 5d": {"electrons_per_atom": 1.8, "centre_eV": -4.56, "lower_mark_eV": -6.4, "upper_mark_eV": -2.2}, "Ru 4d": {"electrons_per_atom": 5.9, "centre_eV": -3.85, "lower_mark_eV": -6.6, "upper_mark_eV": -0.4}, "O 2p": {"electrons_per_atom": 5.0, "centre_eV": -3.96, "lower_mark_eV": -6.3, "upper_mark_eV": -2.0}}, "states_at_the_fermi_level_per_eV_per_atom": 0.14, "mean_states_per_eV_per_atom_in_ranges_from_the_fermi_level": {"−1.5 to 0 eV": 0.32, "−0.3 to 0 eV": 0.27, "0 to 0.3 eV": 0.34, "0 to 1.5 eV": 0.18}, "shares_at_the_fermi_level_percent": {"Ru 4d": 64, "O 2p": 30, "Ba 5d": 2, "Hf 5d": 1, "the rest": 2}, "states_at_the_fermi_level_per_eV_per_atom_of_its_element": {"Ba 5d": 0.017, "Hf 5d": 0.03, "Ru 4d": 0.67, "O 2p": 0.069}}, "structure": {"cell": {"a": 5.791, "c": 14.282}, "sites": [["Ba", "2b", 0, 0, 0.25], ["Ba", "4f", "1/3", "2/3", 0.0912], ["Hf", "2a", 0, 0, 0], ["Ru", "4f", "1/3", "2/3", 0.6634], ["O", "6h", 0.5111, 0.0222, 0.25], ["O", "12k", 0.1695, 0.339, 0.5828]], "relaxed_in": "r²SCAN", "starting_structure": "a guess, made by putting other elements into another crystal's structure, and relaxing or resizing it with learned potentials"}, "ground_state": {"method": "r²SCAN", "program": "our DFT code", "energy_above_hull_meV_per_atom": 8, "magnetic_order": "antiferromagnetic"}, "notes_on_the_results": {"notes": ["Within 1.5 eV of the Fermi level the density of states, per eV and atom and averaged over about 0.1 eV, is highest (0.58) at +0.30 eV. It stays above half of that from +0.12 to +0.47 eV. Within 1.5 eV of the Fermi level it is lowest (0.000) at the upper end of that range.", "The remaining notes are on the crystal's structure and ground state.", "Spin–orbit coupling takes the ground state's density of states at the Fermi level from 0.14 to 0.19 per eV per atom."]}, "run_times": {"this_property": ["Our DFT code, r²SCAN single point with density of states, 2 runs (60 atoms, 72 k-points, 420-point k-mesh for the density of states, spin-polarised): 14 min each on 16 vCPUs (AMD EPYC).", "Of these, the runs added for the analysis of the shells (methods run: r²SCAN) used 3.7 vCPU-hours.", "Of these, the runs added for the analysis of the Fermi level (methods run: r²SCAN) used 3.7 vCPU-hours.", "A calculation may also rest on runs that weren't added for it."]}}